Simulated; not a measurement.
{"formula": "Fr2TaOCl5", "space_group": "I4mm", "property": "orbital make-up of the electronic states", "method": {"name": "r²SCAN+rVV10, with Löwdin's projections of the states", "program": "our DFT code", "known_error": "In our tests on 61 crystals, our DFT code and VASP agreed within 0.05 eV on a centre and 1 point on a share nine times in ten, but another choice of orbitals often changes a share by 10 to 60% of itself, and typically moves a centre by 0.1 eV, or by 0.3 for an early metal's d and 0.7 for a metal's p."}, "notes": ["Our DFT code projects the states on free atoms' orbitals, made orthogonal by Löwdin's method, and our own script averages over energy, so counts and shares are approximate.", "A shell's centre is the mean energy of the middle 80% of its filled states, over all its element's atoms, and its marks are the means around their 10% and 90% points. Its count includes its share of the bonds, so a formally empty shell has one too.", "What a shell has below the lowest energy that is counted, as in the 2s bands of N, O and F, is left out, so its count can be short.", "Energies are from the valence-band top, and states are counted down to −12 eV. A shell may have gaps between its marks, so its centre is a mean and needn't be a level. Weight in a distant band can pull a mark far out, and the centre too.", "The shares of the highest filled and the lowest empty state are means over any states that are degenerate with them. Those within 0.3 eV can differ, since a flatter band nearby can outweigh that state.", "The rest of the states lies in shells that aren't named, such as most elements' outer s, or in no orbital, as between the atoms. Most metals' empty p shells aren't projected on, so their neighbours' counts and shares take in part of that weight.", "These states are calculated without spin–orbit coupling, which would split Ta 5d.", "The remaining notes are on the crystal's structure and ground state.", "Nearly all the compounds of Fr from which the hull is built are copies of like elements' compounds, so a missing competing phase is likelier than usual.", "The gap of a halide in r²SCAN+rVV10 is typically 25 to 35% too narrow, by our tests."], "values": {"filled_shells": {"Ta 5d": {"electrons_per_atom": 2.7, "centre_eV": -2.82, "lower_mark_eV": -3.7, "upper_mark_eV": -2.3}, "O 2p": {"electrons_per_atom": 4.7, "centre_eV": -1.99, "lower_mark_eV": -2.9, "upper_mark_eV": -0.7}, "Cl 3p": {"electrons_per_atom": 5.5, "centre_eV": -1.48, "lower_mark_eV": -3.3, "upper_mark_eV": -0.3}}, "shares_within_0.3_eV_of_the_valence_band_top_percent": {"Cl 3p": 94, "O 2p": 3, "the rest": 3}, "shares_within_0.3_eV_of_the_conduction_band_bottom_percent": {"Ta 5d": 74, "Cl 3p": 20, "the rest": 6}, "shares_of_the_highest_filled_state_percent": {"Cl 3p": 96, "O 2p": 1, "the rest": 3}, "shares_of_the_lowest_empty_state_percent": {"Ta 5d": 76, "Cl 3p": 15, "the rest": 9}}, "structure": {"cell": {"a": 7.059, "c": 10.868}, "sites": [["Fr", "4b", 0, 0.5, 0], ["Ta", "2a", 0, 0, 0.2298], ["O", "2a", 0, 0, 0.0697], ["Cl", "2a", 0, 0, 0.4729], ["Cl", "8c", 0.2403, 0.2403, 0.2504]], "relaxed_in": "r²SCAN+rVV10", "starting_structure": "a guess, made by putting other elements into another crystal's structure, with its cell estimated from like compounds, by learned potentials and a fit to DFT's volumes"}, "ground_state": {"method": "r²SCAN+rVV10", "program": "our DFT code", "energy_above_hull_meV_per_atom": 0, "magnetic_order": "none"}, "run_times": {"this_property": ["Our DFT code, r²SCAN+rVV10 single point with density of states (9 atoms, 5×5×5 k-mesh, 10×10×10 k-mesh for the density of states): 51 s on 16 vCPUs (Intel Xeon)."]}}